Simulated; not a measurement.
{"formula": "Ca5CrN5", "space_group": "C2/m", "property": "magnetic ground state among collinear orders", "method": {"name": "r²SCAN", "program": "dft", "known_error": "On insulators without a U in our tests, it told rightly whether a magnet has a net moment or is an antiferromagnet in 124 of 135, missed measured ordered moments by 0.4 μB on average, and gave an order to 9 of 22 that really have none. Its competing phases and elements may have used any of our builds. Put on one zero, their energies agreed within 0.13 meV per atom in nine of ten, but about one magnetic run in fifty ended in another state."}, "caution": "Some of these results are doubtful; see the notes after them.", "structure": {"cell": {"a": 9.488, "b": 10.662, "c": 8.393, "beta": 110.95}, "sites": [["Ca", "4i", 0.0768, 0, 0.1954], ["Ca", "4i", 0.3351, 0, 0.0071], ["Ca", "4i", 0.3923, 0, 0.6109], ["Ca", "8j", 0.1724, 0.2722, 0.7578], ["Cr", "4g", 0, 0.2436, 0], ["N", "4i", 0.3399, 0, 0.315], ["N", "8j", 0.0745, 0.3372, 0.1796], ["N", "8j", 0.1365, 0.1455, 0.9791]], "relaxed_in": "r²SCAN", "starting_structure": "a guess, made by putting other elements into another crystal's structure, and relaxing or resizing it with learned potentials"}, "values": {"magnetic_order": "none", "kind_of_order_is_decided_in_this_method": true, "net_moment_μB_per_formula_unit": 0.0}, "ground_state": {"method": "r²SCAN", "program": "dft", "energy_above_hull_meV_per_atom": 24}, "notes_on_the_results": {"notes": ["Another structure of this formula, one built by analogy with a form of Ca₅VN₅, in space group Pbcm, lies 15 meV per atom below the crystal.", "No lower state came from starting with parallel or opposed spins.", "In r²SCAN, a gap as narrow as this crystal's is often half the real one, or less."]}}